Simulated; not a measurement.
{"series": "Adsorption of SiMe3Cl on α-Al₂O₃(0001), beyond DFT", "what_changes": "how the surface is ended", "about": "These values are gathered from the members' own records, and the series may have further members that aren't given here. A pair of members is compared in the methods that have both. The methods disagree on it if two put it in opposite orders, each by more than any stated margin, and it's otherwise too close to tell if one is within that margin. Signs are counted likewise. A percentage is null where the mean size is within the margin. Agreement between methods doesn't show that they're right.", "quantities": [{"quantity": "adsorption energy, in eV", "methods_and_checks": ["Plane-wave PAW DFT, with one adsorbate in a periodic slab's cell. A learned potential proposed the poses, r²SCAN+rVV10 relaxed the best, and the other functionals took its lowest structure, which they relaxed again on metals and left as it was elsewhere, so another form may be lower in them. Each value is for the lowest structure found in which the adsorbate stays whole, counted from the clean slab and the free adsorbate, and is negative for binding. A member that reacted in every start, or in effect in its lowest structure, is missing. Reactions weren't searched for and no barrier was calculated, so a member with no remark on a lower product may be only metastable too. Members can also differ in their cell, as each one's coverage shows, and unlike surfaces in their slab's thickness and in how fully they're ended. The methods beyond DFT are single points on r²SCAN+rVV10's structures. The RPA takes the whole slab and PBEsol's orbitals, and rSE adds renormalised single excitations. A CCSD(T)-corrected value is RPA+rSE's on the slab, or failing that r²SCAN+rVV10's, plus CCSD(T)'s difference from it on a capped cluster."], "members": [{"member": "bare α-Al₂O₃(0001)", "note": "0.7 per nm²; Cl bonded to the surface's Al at 2.36 Å; the search also met a lower product of a reaction, at -2.12 eV in r²SCAN+rVV10; in r²SCAN+rVV10 its class is unchecked against measurements; in RPA+rSE its class is unchecked against measurements", "RPA+rSE": -1.04, "RPA": -0.88, "r²SCAN+rVV10": -1.13, "rev-vdW-DF2": -1.01, "RPBE-D3": -1.07, "HSE06-D3": -1.31, "ωB97M-V": -1.15}, {"member": "fluorinated α-Al₂O₃(0001), with 15.3 bridging F per nm²", "note": "0.7 per nm²; no bond to the surface; in r²SCAN+rVV10 its class is unchecked against measurements; in RPA+rSE its class is unchecked against measurements", "RPA+rSE": -0.27, "RPA": -0.21, "r²SCAN+rVV10": -0.32, "rev-vdW-DF2": -0.29, "RPBE-D3": -0.34, "HSE06-D3": -0.43, "ωB97M-V": -0.36}, {"member": "hydroxylated α-Al₂O₃(0001), with 15.3 bridging OH per nm²", "note": "0.7 per nm²; hydrogen-bonded; in r²SCAN+rVV10 its class is unchecked against measurements; in RPA+rSE its class is unchecked against measurements", "RPA+rSE": -0.47, "RPA": -0.35, "r²SCAN+rVV10": -0.54, "rev-vdW-DF2": -0.49, "RPBE-D3": -0.59, "HSE06-D3": -0.64, "ωB97M-V": -0.57}], "agreement": {"margin": 0.05, "all methods": {"on_each_member's_sign": {"agree": 3, "disagree": 0}, "on_each_pair's_order": {"agree": 3, "disagree": 0}}, "RPA against RPA+rSE": {"on_each_member's_sign": {"agree": 3, "disagree": 0}, "on_each_pair's_order": {"agree": 3, "disagree": 0}, "mean_difference": 0.113, "mean_absolute_difference_as_percent_of_the_mean_size": 19.1, "mean_absolute_difference_in_changes_between_members_as_percent_of_their_mean_size": 13.0}, "r²SCAN+rVV10 against RPA+rSE": {"on_each_member's_sign": {"agree": 3, "disagree": 0}, "on_each_pair's_order": {"agree": 3, "disagree": 0}, "mean_difference": -0.07, "mean_absolute_difference_as_percent_of_the_mean_size": 11.8, "mean_absolute_difference_in_changes_between_members_as_percent_of_their_mean_size": 5.2}, "rev-vdW-DF2 against RPA+rSE": {"on_each_member's_sign": {"agree": 3, "disagree": 0}, "on_each_pair's_order": {"agree": 3, "disagree": 0}, "mean_difference": -0.00333, "mean_absolute_difference_as_percent_of_the_mean_size": 3.9, "mean_absolute_difference_in_changes_between_members_as_percent_of_their_mean_size": 6.5}, "RPBE-D3 against RPA+rSE": {"on_each_member's_sign": {"agree": 3, "disagree": 0}, "on_each_pair's_order": {"agree": 3, "disagree": 0}, "mean_difference": -0.0733, "mean_absolute_difference_as_percent_of_the_mean_size": 12.4, "mean_absolute_difference_in_changes_between_members_as_percent_of_their_mean_size": 11.7}, "HSE06-D3 against RPA+rSE": {"on_each_member's_sign": {"agree": 3, "disagree": 0}, "on_each_pair's_order": {"agree": 3, "disagree": 0}, "mean_difference": -0.2, "mean_absolute_difference_as_percent_of_the_mean_size": 33.7, "mean_absolute_difference_in_changes_between_members_as_percent_of_their_mean_size": 14.3}, "ωB97M-V against RPA+rSE": {"on_each_member's_sign": {"agree": 3, "disagree": 0}, "on_each_pair's_order": {"agree": 3, "disagree": 0}, "mean_difference": -0.1, "mean_absolute_difference_as_percent_of_the_mean_size": 16.9, "mean_absolute_difference_in_changes_between_members_as_percent_of_their_mean_size": 2.6}}}]}